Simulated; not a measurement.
{"formula": "AgW3O9F", "space_group": "Cc", "property": "band gap", "method": {"name": "HSE06, without phonons or spin–orbit coupling, but for the values that name the coupling", "program": "dft", "known_error": "In our tests on 25 oxides of early transition metals to which it gave 2 to 4 eV, HSE06 missed the measured gap, mostly an edge of absorption, by 0.4 eV on average, and was usually too wide."}, "notes": ["The change that spin–orbit coupling makes to the gap is from HSE06 made self-consistent with it.", "Coordinates of k are in the reciprocal axes of the conventional cell."], "values": {"band_gap_eV": 2.87, "gap_type": "direct", "valence_top_at": "zone-boundary point k = (0, 1, 0)", "conduction_bottom_at": "zone-boundary point k = (0, 1, 0)", "least_direct_gap_eV": 2.87, "band_gap_with_spin_orbit_eV": 2.64, "gap_type_with_spin_orbit": "indirect", "least_direct_gap_with_spin_orbit_eV": 2.7}, "structure": {"cell": {"a": 7.431, "b": 12.732, "c": 8.757, "beta": 114.9}, "sites": [["Ag", "4a", 0, 0.1276, 0], ["W", "4a", -0.0014, 0.3717, 0.4805], ["W", "4a", 0.2426, 0.3797, 0.9789], ["W", "4a", 0.2476, 0.1246, 0.4821], ["O", "4a", 0.0186, 0.0859, 0.4951], ["O", "4a", 0.0284, 0.3377, 0.0135], ["O", "4a", 0.141, 0.3752, 0.7563], ["O", "4a", 0.1664, 0.1273, 0.2669], ["O", "4a", 0.2036, 0.4791, 0.5042], ["O", "4a", 0.2046, 0.269, 0.5126], ["O", "4a", 0.3412, 0.2324, 1.0019], ["O", "4a", 0.3505, 0.0178, 0.0125], ["O", "4a", 0.3969, 0.1248, 0.7598], ["F", "4a", 0.4037, 0.3759, 0.2272]], "relaxed_in": "r²SCAN", "starting_structure": "a guess, made by putting other elements into another crystal's structure, and relaxing or resizing it with learned potentials"}, "ground_state": {"method": "r²SCAN", "program": "dft", "energy_above_hull_meV_per_atom": 8, "band_gap_eV": 1.84, "band_gap_with_spin_orbit_eV": 1.62, "magnetic_order": "none"}, "notes_on_the_results": {"notes": ["The valence bands are as high at a point near k = (0, 1, 0.13), to within 0.01 eV."]}, "run_times": {"this_property": ["HSE06 single point with band energies, 2 runs (28 atoms): 56 s (18 k-points, bands at 4 k-points) and 60 s (3×3×3 k-mesh, bands at 6 k-points) on 16 vCPUs (AMD EPYC).", "HSE06+SOC single point with band energies (28 atoms, 18 k-points, bands at 4 k-points): 4.1 min on 32 vCPUs (AMD EPYC).", "Together these used 2.7 vCPU-hours."]}}